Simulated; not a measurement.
{"property": "how strain changes a point defect's energies", "host": "hexagonal La2O3", "formula": "La2O3", "defect": "F on a site of O paired with a vacancy of O", "symbol": "F_O–v_O", "method": "Plane-wave PAW DFT, in a supercell of 120 sites with one k-point away from Γ, Gaussian smearing of 0.01 eV and no symmetry, at 0 K and without vibrations, dispersion or spin–orbit coupling. Each charge starts from its own lowest site, structure and spin, which a search of many sites, rebonded shapes and random moves had found in r²SCAN and HSE06, without strain and with an older build. HSE06 relaxed the atoms to 0.005 eV/Å without strain, and to 0.01 at each strain of the series. DD-r²SCAN and r²SCAN each moved the atoms again, without strain. Each method has its own lattice and elastic constants, and its cutoff's middle is 510 eV in HSE06, 570 eV in DD-r²SCAN and 570 eV in r²SCAN. DD-r²SCAN is a dielectric-dependent global hybrid on r²SCAN, whose 22.5% of exact exchange is the inverse of r²SCAN's optical permittivity. Each relaxed cell was searched for lower electronic states, with an open shell's net spin held. A strained one starts from the unstrained structure and magnetic order, so another form may come lower under strain. Dipoles come from the stress less the perfect supercell's, averaged over the defect's own symmetry. Charged formation energies have Kumagai and Oba's correction, with r²SCAN's static permittivity and its slope in the strain. Their dipoles take the band edge's own slope, in place of the program's estimated offset.", "known_error": "Against measurements, and as a share of their mean size, HSE06 missed the volumes of 12 dopants in Si, Ge, GaAs and diamond by 20% on average, the pressure shifts of 16 levels in Si, Ge, GaAs and InP by 19%, and the traceless dipoles of 6 defects in Si and diamond by 26%, with every clear sign right. Most of those levels' shifts are largely the band's own. No other host was checked, and so no oxide or nitride.", "definitions": "Strain and stress are positive in tension. The conventional cell's a lies along x and its b in the plane of x and y, and tensors are listed as xx, yy, zz, yz, xz and xy. The elastic dipole is minus the formation energy's slope in the strain, with the atoms' chemical potentials fixed. The relaxation volume is that energy's slope in the pressure, where 1 Å³ is 6.24 meV/GPa. It's the crystal's change of volume at a fixed number of sites. An atom's listed neighbours are only its nearest, and may leave out bonds that are over about a tenth longer. So these volumes and the series leave out the new site that a vacancy's atom may take elsewhere, which its formation volume and enthalpy would include. A charged defect's values depend on where its electrons go, and have the Fermi level tied to the valence band's top unless they name the conduction band. Where a strain splits either edge, dipoles and slopes take its mean, while the series takes the highest valence state and the lowest conduction one. In this host two valleys of the valence band's top are nearly level, so its slope is a blend of theirs. Under biaxial strain the crystal is a film on the named plane with a free face, and under uniaxial stress a bar along the named direction with free sides, both by linear elasticity. Slopes are for the printed orientation under each equivalent plane or direction. The series takes at each sign the one that lowers the energy most, as if the defect could turn. Each charge is oriented and turned by itself, so the difference of two charges' printed slopes needn't be a level's. The values hold only for the printed form and its copies under the host's symmetry. Any form on an unlike site or along an unlike bond wasn't strained, though it can lie close in energy and have slopes of the other sign.", "notes": ["At the charge -2: Another spin lay close in the search, so the spin is uncertain.", "At the charge -3: Another spin lay close in the search, so the spin is uncertain.", "By the search it can also take the charge +1, +2 and +3, at which it wasn't strained.", "All the methods share a supercell and k-point that needn't have the host's symmetry. Where an unpaired electron has nearly equal orbitals to choose from, that can pick one or turn the dipole."], "host_crystal": {"space_group": "P-3m1", "a_b_c_Å": {"HSE06": [3.919, 3.919, 6.139], "DD-r²SCAN": [3.923, 3.923, 6.111], "r²SCAN": [3.935, 3.935, 6.127]}, "volume_per_atom_Å3": {"HSE06": 16.33, "DD-r²SCAN": 16.29, "r²SCAN": 16.43}, "bulk_modulus_GPa": {"HSE06": 117, "DD-r²SCAN": 121, "r²SCAN": 116}, "elastic_constants_in_HSE06_GPa": {"C11": 215, "C12": 127, "C13": 83, "C14": 35, "C24": -35, "C33": 138, "C44": 63, "C56": 35, "C66": 44}, "band_gap_eV": {"HSE06": 5.28, "DD-r²SCAN": 6.05, "r²SCAN": 4.23}, "gap_under_pressure_meV_per_GPa": {"HSE06": 5.2, "DD-r²SCAN": 3.0, "r²SCAN": 1.8}, "dipole_to_add_per_unit_charge_for_the_conduction_band_in_HSE06_eV": [3.6, 3.6, -1.3, 0.0, 0.0, 0.0]}, "states": [{"charge": -1, "net_spin_μB": 2, "structure_in_HSE06": {"point_group_within_0.04_Å": "m", "in_words": "One F has 3 La at 2.67 to 2.71 Å, 3 La at 2.92 to 2.95 Å and 5 O at 2.96 to 3.09 Å, and lies 0.20 Å from a site of O, which in the perfect crystal has 6 neighbours at a mean 2.73 Å. A site of O, which in the perfect crystal has 4 neighbours at a mean 2.38 Å, is empty, with 4 La at 2.21 to 2.46 Å from its middle. The largest moments, in μB, are 0.52 on La, 0.20 on La, 0.20 on La and 0.16 on La.", "nearest_atoms_Å": ["F 0.00 -1.23 1.11", "La 0.00 3.36 -0.55", "La 2.01 0.16 -0.54", "La -2.01 0.16 -0.54", "La 0.00 1.27 -3.58", "La 0.00 -3.36 -0.50", "La -2.02 -2.21 2.61", "La 2.02 -2.21 2.61", "La 0.00 1.32 2.53", "O 0.00 -3.27 3.26", "O 1.93 -2.14 -1.08", "O -1.93 -2.14 -1.08", "O 1.91 0.07 3.16", "O -1.91 0.07 3.17"]}, "elastic_dipole_eV": {"HSE06": [6.4, 9.6, 3.3, -0.4, 0.0, 0.0], "DD-r²SCAN": [6.1, 8.8, 2.5, -0.4, 0.0, 0.0], "r²SCAN": [6.0, 8.4, 1.4, -0.4, 0.0, 0.0]}, "relaxation_volume_Å3": {"HSE06": 7.0, "DD-r²SCAN": 5.7, "r²SCAN": 4.9}, "relaxation_volume_with_the_Fermi_level_at_the_conduction_band_Å3": {"HSE06": 6.2, "DD-r²SCAN": 5.2, "r²SCAN": 4.6}, "slopes_of_the_formation_energy": {"meV_per_%_of_biaxial_strain": {"(0 0 1)": {"HSE06": -121, "DD-r²SCAN": -118, "r²SCAN": -125}}, "meV_per_%_of_strain_under_uniaxial_stress": {"[1 0 0]": {"HSE06": 2, "DD-r²SCAN": -4, "r²SCAN": -8}, "[1 1 0], [0 1 0]": {"HSE06": -32, "DD-r²SCAN": -32, "r²SCAN": -32}}}}, {"charge": -2, "net_spin_μB": 3, "structure_in_HSE06": {"point_group_within_0.04_Å": "m", "in_words": "One F has 3 La at 2.64 to 2.72 Å, 3 La at 2.90 to 2.94 Å and 5 O at 2.97 to 3.09 Å, and lies 0.19 Å from a site of O, which in the perfect crystal has 6 neighbours at a mean 2.73 Å. A site of O, which in the perfect crystal has 4 neighbours at a mean 2.38 Å, is empty, with 3 La at 2.23 to 2.25 Å and 1 La at 2.44 Å from its middle. The largest moments, in μB, are 0.44 on La, 0.44 on La, 0.42 on La and 0.28 on La.", "nearest_atoms_Å": ["F 0.00 -1.22 1.10", "La 0.00 3.38 -0.54", "La 1.92 0.17 -0.57", "La -1.92 0.17 -0.57", "La 0.00 1.23 -3.54", "La 0.00 -3.32 -0.51", "La 2.03 -2.22 2.61", "La -2.03 -2.22 2.61", "La 0.00 1.34 2.53", "O 0.00 -3.26 3.26", "O -1.98 -2.17 -1.06", "O 1.98 -2.17 -1.06", "O 1.91 0.07 3.15", "O -1.91 0.07 3.16"]}, "elastic_dipole_eV": {"HSE06": [11.0, 13.1, 4.6, -0.3, 0.0, 0.0], "DD-r²SCAN": [10.9, 13.0, 3.7, -0.3, 0.0, 0.0], "r²SCAN": [10.8, 12.6, 2.0, -0.4, 0.0, 0.0]}, "relaxation_volume_Å3": {"HSE06": 10.2, "DD-r²SCAN": 8.9, "r²SCAN": 7.7}, "relaxation_volume_with_the_Fermi_level_at_the_conduction_band_Å3": {"HSE06": 8.6, "DD-r²SCAN": 7.9, "r²SCAN": 7.1}, "slopes_of_the_formation_energy": {"meV_per_%_of_biaxial_strain": {"(0 0 1)": {"HSE06": -186, "DD-r²SCAN": -192, "r²SCAN": -209}}, "meV_per_%_of_strain_under_uniaxial_stress": {"[1 0 0]": {"HSE06": -17, "DD-r²SCAN": -22, "r²SCAN": -28}, "[1 1 0], [0 1 0]": {"HSE06": -39, "DD-r²SCAN": -44, "r²SCAN": -46}}}}, {"charge": -3, "net_spin_μB": 2, "structure_in_HSE06": {"point_group_within_0.04_Å": "1", "in_words": "One F has 3 La at 2.64 to 2.74 Å, 3 La at 2.89 to 2.93 Å and 5 O at 2.98 to 3.09 Å, and lies 0.18 Å from a site of O, which in the perfect crystal has 6 neighbours at a mean 2.73 Å. A site of O, which in the perfect crystal has 4 neighbours at a mean 2.38 Å, is empty, with 4 La at 2.18 to 2.41 Å from its middle. The largest moments, in μB, are 0.41 on La, 0.27 on La, 0.26 on La and 0.18 on La.", "nearest_atoms_Å": ["F -0.01 -1.22 1.10", "La 0.03 3.34 -0.57", "La 1.89 0.21 -0.59", "La -1.92 0.17 -0.56", "La 0.05 1.25 -3.52", "La 0.00 -3.32 -0.51", "La -2.02 -2.22 2.62", "La 2.04 -2.22 2.62", "La 0.01 1.34 2.52", "O 0.01 -3.25 3.28", "O -1.98 -2.17 -1.05", "O -1.90 0.07 3.16", "O 1.98 -2.18 -1.06", "O 1.92 0.07 3.15"]}, "Bader_charges_and_volumes_in_HSE06": "F -0.88 e and 13.6 Å³", "elastic_dipole_eV": {"HSE06": [16.6, 19.3, 6.5, -0.4, 0.0, -0.4], "DD-r²SCAN": [16.4, 19.1, 5.1, -0.4, 0.0, -0.3], "r²SCAN": [16.3, 18.6, 2.6, -0.4, 0.0, -0.3]}, "relaxation_volume_Å3": {"HSE06": 14.9, "DD-r²SCAN": 12.9, "r²SCAN": 11.1}, "relaxation_volume_with_the_Fermi_level_at_the_conduction_band_Å3": {"HSE06": 12.4, "DD-r²SCAN": 11.5, "r²SCAN": 10.2}, "slopes_of_the_formation_energy": {"meV_per_%_of_biaxial_strain": {"(0 0 1)": {"HSE06": -281, "DD-r²SCAN": -290, "r²SCAN": -316}}, "meV_per_%_of_strain_under_uniaxial_stress": {"[1 0 0]": {"HSE06": -29, "DD-r²SCAN": -37, "r²SCAN": -45}, "[1 1 0]": {"HSE06": -52, "DD-r²SCAN": -61, "r²SCAN": -64}, "[0 1 0]": {"HSE06": -62, "DD-r²SCAN": -70, "r²SCAN": -72}}}}], "levels": [{"transition": "(-1/-2)", "above_the_valence_band_eV": {"HSE06": 4.92, "DD-r²SCAN": 5.44, "r²SCAN": 4.14}, "growth_of_its_distance_from_the_valence_band_meV_per_GPa": {"HSE06": 20, "DD-r²SCAN": 20, "r²SCAN": 17}, "growth_of_its_distance_from_the_conduction_band_meV_per_GPa": {"HSE06": -15, "DD-r²SCAN": -17, "r²SCAN": -15}}, {"transition": "(-2/-3)", "notes": ["In r²SCAN it lies outside the gap."], "above_the_valence_band_eV": {"HSE06": 5.11, "DD-r²SCAN": 5.68, "r²SCAN": 4.33}, "growth_of_its_distance_from_the_valence_band_meV_per_GPa": {"HSE06": 29, "DD-r²SCAN": 25, "r²SCAN": 21}, "growth_of_its_distance_from_the_conduction_band_meV_per_GPa": {"HSE06": -24, "DD-r²SCAN": -22, "r²SCAN": -20}}], "agreement_of_the_methods": "Each of the defect's volumes and slopes has 3 methods. Of the 20 that aren't close to zero, they differ on the sign of 1 (the uniaxial slope for the charge -1 on [1 0 0]), and their range is a median 18% of the largest size. They agree on the order of the charges' volumes.", "series_in_HSE06": {"hydrostatic_pressure": {"volume_change_%": [-1.5, 0.0, 1.5], "pressure_GPa": [1.81, 0.0, -1.7], "band_gap_eV": [5.284, 5.28, 5.272], "charge_-1": {"change_in_formation_energy_meV": [68, 0, -82], "mean_distance_from_F_to_its_6_nearest_La_Å": [2.792, 2.815, 2.839], "mean_distance_from_an_empty_site_of_O_to_its_neighbours_Å": [2.323, 2.34, 2.357]}, "charge_-2": {"change_in_formation_energy_meV": [100, 0, -118], "mean_distance_from_F_to_its_6_nearest_La_Å": [2.781, 2.803, 2.827], "mean_distance_from_an_empty_site_of_O_to_its_neighbours_Å": [2.278, 2.292, 2.307]}, "charge_-3": {"change_in_formation_energy_meV": [144, 0, -168], "mean_distance_from_F_to_its_6_nearest_La_Å": [2.783, 2.806, 2.83], "mean_distance_from_an_empty_site_of_O_to_its_neighbours_Å": [2.252, 2.265, 2.279]}, "(-1/-2)_above_the_valence_band_eV": [4.948, 4.917, 4.881], "(-2/-3)_above_the_valence_band_eV": [5.152, 5.108, 5.058]}, "biaxial_strain_on_(0 0 1)": {"strain_%": [-2.0, -1.0, 0.0, 1.0, 2.0], "stress_GPa": [-5.24, -2.52, 0.0, 2.3, 4.39], "volume_change_per_unit_strain": 0.79, "band_gap_eV": [5.377, 5.353, 5.28, 5.163, 5.05], "rise_of_the_valence_top_beyond_its_mean_slope_meV": [62, 15, 0, 29, 56], "charge_-1": {"change_in_formation_energy_meV": [156, 100, 0, -155, -320], "mean_distance_from_F_to_its_6_nearest_La_Å": [2.791, 2.803, 2.815, 2.828, 2.842], "mean_distance_from_an_empty_site_of_O_to_its_neighbours_Å": [2.307, 2.323, 2.34, 2.357, 2.377]}, "charge_-2": {"change_in_formation_energy_meV": [231, 152, 0, -249, -503], "mean_distance_from_F_to_its_6_nearest_La_Å": [2.781, 2.792, 2.803, 2.814, 2.827], "mean_distance_from_an_empty_site_of_O_to_its_neighbours_Å": [2.264, 2.278, 2.292, 2.306, 2.319]}, "charge_-3": {"change_in_formation_energy_meV": [352, 229, 0, -376, -754], "mean_distance_from_F_to_its_6_nearest_La_Å": [2.784, 2.795, 2.806, 2.817, 2.829], "mean_distance_from_an_empty_site_of_O_to_its_neighbours_Å": [2.237, 2.251, 2.265, 2.279, 2.292]}, "(-1/-2)_above_the_valence_band_eV": [4.992, 4.969, 4.917, 4.823, 4.733], "(-2/-3)_above_the_valence_band_eV": [5.228, 5.184, 5.108, 4.981, 4.857]}, "uniaxial_stress_along_[1 0 0]_unless_another_is_named": {"strain_%": [-1.0, 0.0, 1.0], "stress_GPa": [-0.83, 0.0, 0.81], "volume_change_per_unit_strain": 0.13, "band_gap_eV": [5.257, 5.28, 5.249], "rise_of_the_valence_top_beyond_its_mean_slope_meV": [35, 0, 14], "charge_-1": {"direction": ["[1 0 0]", null, "[1 1 0]"], "change_in_formation_energy_meV": [-36, 0, -46], "mean_distance_from_F_to_its_6_nearest_La_Å": [2.815, 2.815, 2.819], "mean_distance_from_an_empty_site_of_O_to_its_neighbours_Å": [2.337, 2.34, 2.343]}, "charge_-2": {"direction": ["[1 0 0]", null, "[1 1 0]"], "change_in_formation_energy_meV": [-49, 0, -66], "mean_distance_from_F_to_its_6_nearest_La_Å": [2.804, 2.803, 2.807], "mean_distance_from_an_empty_site_of_O_to_its_neighbours_Å": [2.29, 2.292, 2.295]}, "charge_-3": {"direction": ["[1 0 0]", null, "[0 1 0]"], "change_in_formation_energy_meV": [-70, 0, -101], "mean_distance_from_F_to_its_6_nearest_La_Å": [2.807, 2.806, 2.809], "mean_distance_from_an_empty_site_of_O_to_its_neighbours_Å": [2.264, 2.265, 2.268]}, "(-1/-2)_above_the_valence_band_eV": [4.903, 4.917, 4.897], "(-2/-3)_above_the_valence_band_eV": [5.086, 5.108, 5.072]}}, "run_times": ["HSE06 relaxation and search for lower states of the perfect supercell, in the DFT code (120 atoms): 48 s on one H200.", "HSE06 relaxation and search for lower states, in the DFT code, 3 runs (119 atoms): 38 to 51 s each on one H100.", "HSE06 relaxations and searches for lower states under strain of the perfect supercell, in the DFT code, 5 runs (120 atoms): 47 to 87 s each on one H200.", "HSE06 relaxations and searches for lower states under strain, in the DFT code, 3 runs (119 atoms): 230 to 248 s each on one H100.", "DD-r²SCAN relaxation and search for lower states of the perfect supercell, in the DFT code (120 atoms): 39 s on one H200.", "DD-r²SCAN relaxation and search for lower states, in the DFT code, 3 runs (119 atoms): 52 to 81 s each on one H100.", "r²SCAN relaxation and search for lower states of the perfect supercell, in the DFT code (120 atoms): 177 s on 8 vCPUs (AMD EPYC).", "r²SCAN relaxation and search for lower states, in the DFT code, 3 runs (119 atoms): 1,027 to 1,317 s each on 8 vCPUs (AMD EPYC 9755, Intel Xeon)."]}